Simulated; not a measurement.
{"material": "I4₁/amd Mg₂NF(001) on Cmc2₁ BaMgF₄(010)", "family": "junctions of semiconductors and insulators", "design": {"substrate": "BaMgF4", "film": "Mg2NF", "fit": 1}, "method": "One abrupt interface between two stoichiometric slabs in vacuum, at 0 K, with the film strained to the substrate. Indices are on the axes of each space group's standard setting. Each crystal was relaxed beforehand in r²SCAN+rVV10 in VASP. The learned potential PET-MAD ranked its faces and endings, and with D3 chose the arrangement, and but for magnetic metals and some other magnets set the film's thinning and inner displacements and each slab's far face, which DFT holds as they are. r²SCAN+rVV10 in our DFT code (PAW, 480 eV, dipole correction) relaxed up to 6 Å on each side of the interface, and the same atoms of each slab alone, for up to three pairs of endings. The values are those of the pair with the highest work of separation less the cost of its two cuts, which is the potential's less what the bare slabs gain in DFT. Band edges are those of the unstrained bulk crystals in HSE06, plus any spin–orbit shift from r²SCAN in VASP, lined up by the atoms' potentials in each slab's middle, and followed to the interface along any field there.", "check_against_measurements": {"summary": "The valence offsets were compared with published measurements on 103 pairs, whatever face was measured, and the conduction offsets on 40, many of them derived from measured gaps. They were 0.91 and 0.93 eV off (root mean square). Half of the valence offsets were within 0.38 eV, but 19 missed by over 1 eV, and the worst by 3.9 eV. Sorted afterwards, those with a face that is said to be made neutral by a partly filled plane, or with a warning of a field, did no better than predicting no change, and those with a gap of over 6 eV were about 1.2 eV off. The work and the dipole are unchecked. About a fifth of the library was added after this comparison: most of its magnets, ordered alloys and semimetals, every crystal of over 24 atoms, and those with Pr, Nd or a noble gas.", "properties": {"valence offset": {"bar": "missed, with a mean error in a change of 0.92 eV, against a bar of 0.35 and 1.76 for predicting no change", "least_change_taken_as_resolved": "0.95 eV"}, "conduction offset": {"bar": "missed, with a mean error in a change of 0.70 eV, against a bar of 0.35 and 1.42 for predicting no change", "least_change_taken_as_resolved": "0.95 eV"}}}, "known_limit": "Our DFT code often warns that a k-mesh, which is shifted off Γ, lacks the crystal's symmetry. For 107 bulk crystals with that warning, the HSE06 gaps were within 0.1 eV of VASP's. Its effect on the slabs is untested.", "warnings": ["Nothing tests how far the two crystals would react in time, or whether this interface could be grown. Other faces, endings or oxygen contents can give very different values."], "substrate": {"formula": "BaMgF4", "space_group": "Cmc2_1", "lattice_lengths_A": [4.108, 14.245, 5.765], "face": "(010)", "cells_in_the_ending": 1, "outer_planes_before_relaxing": "F, F at 0.4 Å, Ba at 0.7 Å, MgF at 1.6 Å", "on_the_relaxed_bare_face": "each element's outermost atom lies at a depth of 0.0 Å for F, 0.9 Å for Ba and 1.4 Å for Mg", "hse06_gap_eV": 9.46, "r2scan_rvv10_gap_without_spin_orbit_coupling_eV": 8.11, "spin_orbit_coupling_included": true, "bare_ionisation_energy_eV": 10.08, "bare_electron_affinity_eV": 0.62}, "film": {"formula": "Mg2NF", "space_group": "I4_1/amd", "lattice_lengths_A": [4.156, 4.156, 9.986], "face": "(001)", "cells_in_the_ending": 1, "outer_planes_before_relaxing": "Mg, NF at 0.4 Å, Mg at 0.7 Å, Mg at 2.5 Å", "on_the_relaxed_bare_face": "each element's outermost atom lies at a depth of 0.0 Å for Mg, 0.1 Å for F and 0.3 Å for N", "note": "The lattice lengths are the unstrained crystal's, and the bare levels the strained film's.", "hse06_gap_eV": 3.67, "r2scan_rvv10_gap_without_spin_orbit_coupling_eV": 2.93, "spin_orbit_coupling_included": false, "bare_ionisation_energy_eV": 5.14, "bare_electron_affinity_eV": 1.47}, "fit": "4 cells of Mg₂NF(001) on 3 of BaMgF₄(010), with [110] along [001], in 71.1 Å² and 236 atoms; the film is strained by +4.9% and −1.9% in the plane and −1.3% along its normal", "values": {"valence_offset_eV": 5.34, "conduction_offset_eV": -0.45, "work_of_separation_J_per_m2": 0.72, "shortest_distance_across_A": 1.98, "interface_dipole_eV": 0.4, "alignment": "straddling (type I), with the lower conduction edge in Mg₂NF and the higher valence edge in Mg₂NF"}, "standard_errors": {}, "definitions": {"valence_offset_eV": "The film's valence edge less the substrate's.", "conduction_offset_eV": "The film's conduction edge less the substrate's.", "work_of_separation_J_per_m2": "The energy to part the interface into two relaxed slabs, with the film still strained.", "shortest_distance_across_A": "The shortest distance between an atom of the substrate and one of the film.", "interface_dipole_eV": "How far joining raises the film's levels against the substrate's, from where a common vacuum level puts them."}, "search": ["the learned potential PET-MAD, with D3's dispersion, relaxed 32 placings, and has a work of separation of 0.87 J/m² for this one", "BaMgF₄ ends, before relaxing and in one cell of its face, in F, F at 0.4 Å, Ba at 0.7 Å, MgF at 1.6 Å", "Mg₂NF ends, before relaxing and in one cell of its face, in Mg, NF at 0.4 Å, Mg at 0.7 Å, Mg at 2.5 Å"], "other_endings": [], "bonding": "shortest distance across 1.98 Å (Mg–F, the film's atom first); contacts within 1.17 times their covalent radii and 0.7 Å of both atoms' shortest: Mg–F 4.2 per nm² at 1.98–2.02 Å, F–Ba 1.4 per nm² at 2.84 Å, N–Ba 2.8 per nm² at 3.03 Å, Mg–Ba 2.8 per nm² at 3.35–3.49 Å", "structure": {"cell_A": [[0.0, 5.765, 0.0], [-12.325, 0.0, 0.0], [0.0, 0.0, 53.76]], "symbols": "F F Ba Mg F F F F Mg Ba F F F F Ba Mg F F F F Mg Ba F F F F Ba Mg F F F F Mg Ba F F F F Ba Mg F F F F Mg Ba F F F F Ba Mg F F F F Mg Ba F F F F Ba Mg F F F F Mg Ba F F F F Ba Mg F F F F Mg Ba F F F F Ba Mg F F F F Mg Ba F F F F Ba Mg F F F F Mg Ba F F Mg N F Mg Mg N F Mg Mg N F Mg Mg N F Mg Mg N F Mg Mg N F Mg Mg N F Mg Mg N F Mg Mg N F Mg Mg N F Mg Mg N F Mg Mg N F Mg Mg N F Mg Mg N F Mg Mg N F Mg Mg N F Mg Mg N F Mg Mg N F Mg Mg N F Mg Mg N F Mg Mg N F Mg Mg N F Mg Mg N F Mg Mg N F Mg Mg N F Mg Mg N F Mg Mg N F Mg Mg N F Mg Mg N F Mg Mg N F Mg Mg N F Mg Mg N F Mg", "substrate_atoms": 108, "positions_from_the_learned_potential_A": [[-6.16, 4.31, 7.06], [-6.16, 1.43, 7.43], [-8.22, 2.89, 7.92], [-6.16, 5.61, 8.5], [-8.22, 5.57, 8.67], [-6.16, 3.89, 9.58], [-6.16, 0.96, 10.13], [-8.22, 2.66, 10.96], [-6.16, 2.69, 11.1], [-8.22, 5.75, 11.93], [-6.16, 4.2, 12.29], [-6.16, 1.51, 12.66], [-8.22, 4.4, 14.18], [-4.11, 1.32, 14.55], [-6.16, 2.87, 14.91], [-8.22, 5.57, 15.73], [-6.16, 5.54, 15.86], [-8.22, 3.82, 16.66], [-8.22, 0.94, 17.3], [-6.16, 2.66, 18.1], [-8.22, 2.69, 18.23], [-6.16, 5.75, 19.05], [-8.22, 4.2, 19.41], [-4.11, 1.51, 19.78], [-6.16, 4.4, 21.3], [-6.16, 1.32, 21.67], [-8.22, 2.88, 21.96], [-6.12, 5.59, 22.82], [-8.23, 5.56, 22.99], [-6.16, 4.01, 24.01], [-6.12, 1.05, 24.33], [-4.15, 2.72, 25.38], [-6.18, 2.66, 25.46], [-4.19, 5.59, 26.02], [-6.26, 4.13, 26.74], [-6.27, 1.35, 26.89], [-2.05, 4.31, 7.06], [-2.05, 1.43, 7.43], [-4.11, 2.89, 7.92], [-2.05, 5.61, 8.5], [-4.11, 5.57, 8.67], [-2.05, 3.89, 9.58], [-2.05, 0.96, 10.13], [-4.11, 2.66, 10.96], [-2.05, 2.69, 11.1], [-4.11, 5.75, 11.93], [-2.05, 4.2, 12.29], [-2.05, 1.51, 12.66], [-4.11, 4.4, 14.18], [-0.0, 1.32, 14.55], [-2.05, 2.87, 14.91], [-4.11, 5.57, 15.73], [-2.05, 5.54, 15.86], [-4.11, 3.82, 16.66], [-4.11, 0.94, 17.3], [-2.05, 2.66, 18.1], [-4.11, 2.69, 18.23], [-2.05, 5.75, 19.05], [-4.11, 4.2, 19.41], [-0.0, 1.51, 19.78], [-2.05, 4.4, 21.3], [-2.05, 1.32, 21.67], [-4.09, 2.87, 21.97], [-2.04, 5.57, 22.88], [-4.09, 5.54, 22.98], [-2.04, 3.82, 23.87], [-2.03, 0.98, 24.45], [-12.31, 2.62, 25.54], [-2.08, 2.68, 25.5], [-12.26, 5.73, 26.21], [-2.03, 4.29, 26.54], [-2.35, 1.37, 26.97], [-10.27, 4.31, 7.06], [-10.27, 1.43, 7.43], [-0.0, 2.89, 7.92], [-10.27, 5.61, 8.5], [-0.0, 5.57, 8.67], [-10.27, 3.89, 9.58], [-10.27, 0.96, 10.13], [-12.32, 2.66, 10.96], [-10.27, 2.69, 11.1], [-12.33, 5.75, 11.93], [-10.27, 4.2, 12.29], [-10.27, 1.51, 12.66], [-12.33, 4.4, 14.18], [-8.22, 1.32, 14.55], [-10.27, 2.87, 14.91], [-12.33, 5.57, 15.73], [-10.27, 5.54, 15.86], [-12.33, 3.82, 16.66], [-12.33, 0.94, 17.3], [-10.27, 2.66, 18.1], [-12.33, 2.69, 18.23], [-10.27, 5.75, 19.05], [-12.33, 4.2, 19.41], [-8.22, 1.51, 19.78], [-10.27, 4.4, 21.3], [-10.27, 1.32, 21.67], [-0.02, 2.88, 21.96], [-10.33, 5.58, 22.83], [-0.01, 5.54, 22.98], [-10.31, 3.87, 23.86], [-10.33, 0.98, 24.4], [-8.2, 2.68, 25.15], [-10.24, 2.7, 25.42], [-8.18, 5.62, 25.75], [-10.18, 4.25, 26.53], [-9.96, 1.47, 26.89], [-7.85, 2.83, 46.7], [-6.31, 4.27, 46.43], [-9.39, 4.27, 46.58], [-7.85, 5.71, 46.16], [-6.31, 4.27, 44.33], [-7.84, 5.71, 43.98], [-7.85, 2.83, 43.95], [-6.31, 1.39, 43.62], [-7.85, 5.71, 41.87], [-9.39, 4.27, 41.52], [-6.3, 4.27, 41.52], [-7.85, 2.83, 41.16], [-9.39, 4.27, 39.4], [-7.85, 2.83, 39.05], [-7.85, 5.71, 39.05], [-9.39, 1.39, 38.7], [-7.85, 2.83, 36.94], [-6.31, 4.27, 36.59], [-9.39, 4.27, 36.59], [-7.85, 5.71, 36.23], [-6.31, 4.27, 34.47], [-7.85, 5.71, 34.12], [-7.85, 2.83, 34.12], [-6.31, 1.39, 33.77], [-7.82, 5.71, 32.02], [-9.37, 4.3, 31.65], [-6.3, 4.26, 31.7], [-7.82, 2.81, 31.24], [-9.4, 4.29, 29.47], [-7.88, 2.83, 29.2], [-7.92, 5.7, 28.69], [-9.47, 1.45, 28.8], [-1.69, 2.83, 46.7], [-0.14, 4.27, 46.43], [-3.22, 4.27, 46.58], [-1.69, 5.71, 46.16], [-0.14, 4.27, 44.33], [-1.68, 5.71, 43.98], [-1.68, 2.83, 43.95], [-0.14, 1.39, 43.62], [-1.68, 5.71, 41.87], [-3.22, 4.27, 41.52], [-0.14, 4.27, 41.52], [-1.69, 2.83, 41.16], [-3.22, 4.27, 39.4], [-1.68, 2.83, 39.05], [-1.68, 5.71, 39.05], [-3.22, 1.39, 38.7], [-1.68, 2.83, 36.94], [-0.14, 4.27, 36.59], [-3.22, 4.27, 36.59], [-1.69, 5.71, 36.23], [-0.14, 4.27, 34.47], [-1.68, 5.71, 34.12], [-1.68, 2.83, 34.12], [-0.14, 1.39, 33.77], [-1.71, 5.72, 32.02], [-3.25, 4.28, 31.68], [-0.13, 4.28, 31.61], [-1.74, 2.8, 31.43], [-3.2, 4.25, 29.54], [-1.65, 2.83, 29.39], [-1.65, 5.71, 29.3], [-3.1, 1.43, 28.85], [-10.93, 5.71, 46.7], [-9.39, 1.39, 46.43], [-0.14, 1.39, 46.58], [-10.93, 2.83, 46.16], [-9.39, 1.39, 44.33], [-10.93, 2.83, 43.98], [-10.93, 5.71, 43.95], [-9.39, 4.27, 43.62], [-10.93, 2.83, 41.87], [-0.14, 1.39, 41.52], [-9.39, 1.39, 41.52], [-10.93, 5.71, 41.16], [-0.14, 1.39, 39.4], [-10.93, 5.71, 39.05], [-10.93, 2.83, 39.05], [-0.14, 4.27, 38.7], [-10.93, 5.71, 36.94], [-9.39, 1.39, 36.59], [-0.14, 1.39, 36.59], [-10.93, 2.83, 36.23], [-9.39, 1.39, 34.47], [-10.93, 2.83, 34.12], [-10.93, 5.71, 34.12], [-9.39, 4.27, 33.77], [-10.9, 2.83, 32.0], [-0.14, 1.38, 31.73], [-9.39, 1.41, 31.76], [-10.88, 5.75, 31.35], [-0.17, 1.4, 29.65], [-11.01, 5.72, 29.24], [-10.95, 2.84, 29.37], [-0.16, 4.24, 29.35], [-4.77, 5.71, 46.7], [-3.22, 1.39, 46.43], [-6.3, 1.39, 46.58], [-4.77, 2.83, 46.16], [-3.22, 1.39, 44.33], [-4.76, 2.83, 43.98], [-4.76, 5.71, 43.95], [-3.22, 4.27, 43.62], [-4.76, 2.83, 41.87], [-6.31, 1.39, 41.52], [-3.22, 1.39, 41.52], [-4.77, 5.71, 41.16], [-6.31, 1.39, 39.4], [-4.76, 5.71, 39.05], [-4.76, 2.83, 39.05], [-6.31, 4.27, 38.7], [-4.76, 5.71, 36.94], [-3.22, 1.39, 36.59], [-6.3, 1.39, 36.59], [-4.77, 2.83, 36.23], [-3.22, 1.39, 34.47], [-4.76, 2.83, 34.12], [-4.76, 5.71, 34.12], [-3.22, 4.27, 33.77], [-4.79, 2.83, 32.0], [-6.3, 1.37, 31.62], [-3.23, 1.38, 31.77], [-4.8, 5.72, 31.22], [-6.31, 1.38, 29.2], [-4.69, 5.68, 29.08], [-4.72, 2.81, 29.01], [-6.31, 4.2, 28.74]], "relaxed_positions_A": [[-6.16, 4.31, 7.06], [-6.16, 1.43, 7.43], [-8.22, 2.89, 7.92], [-6.16, 5.61, 8.5], [-8.22, 5.57, 8.67], [-6.16, 3.89, 9.58], [-6.16, 0.96, 10.13], [-8.22, 2.66, 10.96], [-6.16, 2.69, 11.1], [-8.22, 5.75, 11.93], [-6.16, 4.2, 12.29], [-6.16, 1.51, 12.66], [-8.22, 4.4, 14.18], [-4.11, 1.32, 14.55], [-6.16, 2.87, 14.91], [-8.22, 5.57, 15.73], [-6.16, 5.54, 15.86], [-8.22, 3.82, 16.66], [-8.22, 0.94, 17.3], [-6.16, 2.66, 18.1], [-8.22, 2.69, 18.23], [-6.16, 5.75, 19.05], [-8.22, 4.2, 19.41], [-4.11, 1.51, 19.78], [-6.16, 4.4, 21.3], [-6.16, 1.32, 21.67], [-8.23, 2.87, 22.04], [-6.13, 5.58, 22.83], [-8.23, 5.55, 23.01], [-6.16, 3.97, 23.95], [-6.12, 1.03, 24.33], [-4.15, 2.75, 25.3], [-6.18, 2.66, 25.44], [-4.2, 5.61, 26.07], [-6.25, 4.14, 26.72], [-6.26, 1.37, 26.87], [-2.05, 4.31, 7.06], [-2.05, 1.43, 7.43], [-4.11, 2.89, 7.92], [-2.05, 5.61, 8.5], [-4.11, 5.57, 8.67], [-2.05, 3.89, 9.58], [-2.05, 0.96, 10.13], [-4.11, 2.66, 10.96], [-2.05, 2.69, 11.1], [-4.11, 5.75, 11.93], [-2.05, 4.2, 12.29], [-2.05, 1.51, 12.66], [-4.11, 4.4, 14.18], [0.0, 1.32, 14.55], [-2.05, 2.87, 14.91], [-4.11, 5.57, 15.73], [-2.05, 5.54, 15.86], [-4.11, 3.82, 16.66], [-4.11, 0.94, 17.3], [-2.05, 2.66, 18.1], [-4.11, 2.69, 18.23], [-2.05, 5.75, 19.05], [-4.11, 4.2, 19.41], [0.0, 1.51, 19.78], [-2.05, 4.4, 21.3], [-2.05, 1.32, 21.67], [-4.09, 2.86, 22.06], [-2.03, 5.57, 22.89], [-4.09, 5.53, 22.96], [-2.04, 3.76, 23.79], [-2.05, 0.97, 24.44], [-12.32, 2.58, 25.46], [-2.07, 2.69, 25.46], [-12.25, 5.84, 26.48], [-2.02, 4.33, 26.44], [-2.39, 1.43, 26.96], [-10.27, 4.31, 7.06], [-10.27, 1.43, 7.43], [-0.0, 2.89, 7.92], [-10.27, 5.61, 8.5], [-0.0, 5.57, 8.67], [-10.27, 3.89, 9.58], [-10.27, 0.96, 10.13], [-12.32, 2.66, 10.96], [-10.27, 2.69, 11.1], [-12.33, 5.75, 11.93], [-10.27, 4.2, 12.29], [-10.27, 1.51, 12.66], [-12.33, 4.4, 14.18], [-8.22, 1.32, 14.55], [-10.27, 2.87, 14.91], [-12.33, 5.57, 15.73], [-10.27, 5.54, 15.86], [-12.33, 3.82, 16.66], [-12.33, 0.94, 17.3], [-10.27, 2.66, 18.1], [-12.33, 2.69, 18.23], [-10.27, 5.75, 19.05], [-12.33, 4.2, 19.41], [-8.22, 1.51, 19.78], [-10.27, 4.4, 21.3], [-10.27, 1.32, 21.67], [-0.02, 2.86, 22.03], [-10.34, 5.57, 22.85], [-0.02, 5.54, 22.92], [-10.32, 3.79, 23.76], [-10.34, 0.94, 24.44], [-8.21, 2.69, 25.08], [-10.26, 2.7, 25.37], [-8.19, 5.64, 25.83], [-10.23, 4.28, 26.43], [-9.93, 1.54, 26.91], [-7.81, 2.86, 46.76], [-6.27, 4.3, 46.48], [-9.35, 4.3, 46.64], [-7.81, 5.74, 46.22], [-6.27, 4.3, 44.39], [-7.81, 5.74, 44.04], [-7.81, 2.86, 44.0], [-6.27, 1.42, 43.67], [-7.81, 5.74, 41.93], [-9.35, 4.3, 41.57], [-6.27, 4.3, 41.57], [-7.81, 2.86, 41.22], [-9.35, 4.3, 39.46], [-7.81, 2.86, 39.11], [-7.81, 5.74, 39.11], [-9.35, 1.42, 38.76], [-7.81, 2.86, 37.0], [-6.27, 4.3, 36.64], [-9.35, 4.3, 36.64], [-7.81, 5.74, 36.29], [-6.27, 4.3, 34.53], [-7.81, 5.74, 34.18], [-7.81, 2.86, 34.18], [-6.27, 1.42, 33.83], [-7.78, 5.73, 32.07], [-9.33, 4.33, 31.69], [-6.26, 4.29, 31.71], [-7.78, 2.85, 31.26], [-9.35, 4.33, 29.51], [-7.84, 2.88, 29.2], [-7.9, 5.74, 28.65], [-9.43, 1.5, 28.82], [-1.65, 2.86, 46.76], [-0.11, 4.3, 46.48], [-3.19, 4.3, 46.64], [-1.65, 5.74, 46.22], [-0.11, 4.3, 44.39], [-1.65, 5.74, 44.04], [-1.65, 2.86, 44.0], [-0.11, 1.42, 43.67], [-1.65, 5.74, 41.93], [-3.19, 4.3, 41.57], [-0.1, 4.3, 41.57], [-1.65, 2.86, 41.22], [-3.19, 4.3, 39.46], [-1.65, 2.86, 39.11], [-1.65, 5.74, 39.11], [-3.19, 1.42, 38.76], [-1.65, 2.86, 37.0], [-0.11, 4.3, 36.64], [-3.19, 4.3, 36.64], [-1.65, 5.74, 36.29], [-0.11, 4.3, 34.53], [-1.65, 5.74, 34.18], [-1.65, 2.86, 34.18], [-0.11, 1.42, 33.83], [-1.68, 5.75, 32.08], [-3.21, 4.31, 31.7], [-0.09, 4.3, 31.55], [-1.71, 2.82, 31.44], [-3.15, 4.27, 29.54], [-1.61, 2.85, 29.39], [-1.6, 5.72, 29.23], [-3.06, 1.45, 28.86], [-10.89, 5.74, 46.76], [-9.35, 1.42, 46.48], [-0.1, 1.42, 46.64], [-10.89, 2.86, 46.22], [-9.35, 1.42, 44.39], [-10.89, 2.86, 44.04], [-10.89, 5.74, 44.0], [-9.35, 4.3, 43.67], [-10.89, 2.86, 41.93], [-0.11, 1.42, 41.57], [-9.35, 1.41, 41.57], [-10.89, 5.74, 41.22], [-0.11, 1.42, 39.46], [-10.89, 5.74, 39.11], [-10.89, 2.86, 39.11], [-0.11, 4.3, 38.76], [-10.89, 5.74, 37.0], [-9.35, 1.42, 36.64], [-0.1, 1.41, 36.64], [-10.89, 2.86, 36.29], [-9.35, 1.42, 34.53], [-10.89, 2.86, 34.18], [-10.89, 5.74, 34.18], [-9.35, 4.3, 33.83], [-10.86, 2.86, 32.05], [-0.1, 1.4, 31.77], [-9.35, 1.44, 31.74], [-10.83, 5.78, 31.38], [-0.13, 1.43, 29.69], [-10.98, 5.75, 29.23], [-10.9, 2.87, 29.43], [-0.11, 4.25, 29.43], [-4.73, 5.74, 46.76], [-3.19, 1.42, 46.48], [-6.27, 1.42, 46.64], [-4.73, 2.86, 46.22], [-3.19, 1.42, 44.39], [-4.73, 2.86, 44.04], [-4.73, 5.74, 44.0], [-3.19, 4.3, 43.67], [-4.73, 2.86, 41.93], [-6.27, 1.42, 41.57], [-3.19, 1.41, 41.57], [-4.73, 5.74, 41.22], [-6.27, 1.42, 39.46], [-4.73, 5.74, 39.11], [-4.73, 2.86, 39.11], [-6.27, 4.3, 38.76], [-4.73, 5.74, 37.0], [-3.19, 1.42, 36.64], [-6.27, 1.41, 36.64], [-4.73, 2.86, 36.29], [-3.19, 1.42, 34.53], [-4.73, 2.86, 34.18], [-4.73, 5.74, 34.18], [-3.19, 4.3, 33.83], [-4.76, 2.86, 32.06], [-6.26, 1.4, 31.63], [-3.2, 1.41, 31.75], [-4.76, 5.75, 31.23], [-6.27, 1.41, 29.24], [-4.66, 5.7, 29.06], [-4.68, 2.83, 28.95], [-6.26, 4.22, 28.73]], "largest_force_eV_per_A": 0.077}, "run_times": ["structure search with the learned potential PET-MAD and D3 (236 atoms): 465 s on 16 vCPUs (AMD EPYC).", "r²SCAN+rVV10 potentials and edges of a bulk crystal in our DFT code, 2 runs (8 to 12 atoms): 4 to 6 s each on 16 vCPUs (AMD EPYC).", "HSE06 band edges of a bulk crystal in our DFT code, 2 runs (8 to 12 atoms): 4 to 13 s each on 16 vCPUs (AMD EPYC).", "r²SCAN+rVV10 relaxation of a slab in our DFT code, 3 runs (108 to 236 atoms): 102 to 1,093 s each on 16 vCPUs (AMD EPYC, Intel Xeon).", "r²SCAN+rVV10 single point of a slab in our DFT code, 3 runs (108 to 236 atoms): 86 to 319 s each on 16 vCPUs (AMD EPYC, Intel Xeon)."]}